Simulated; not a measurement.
{"material": "amorphous Si₅₄La₃₈Sc₈ oxynitride with 22% N", "family": "silicate, aluminate and oxynitride glasses", "design": {"Al": 0, "Mg": 0, "Sr": 0, "La": 38, "Y": 0, "Sc": 8, "Ta": 0, "Ti": 0, "nitrogen": 22}, "nominal_atomic_percent": {"Si": 20.81, "La": 14.65, "Sc": 3.08, "O": 47.94, "N": 13.52}, "method": "One small cell of this glass, which a learned potential quenched from the melt. r²SCAN in the DFT code relaxed the atoms without spin, in a cell whose volume the potential had set, and HSE06 was run on the result. A gap lies between a cell's highest filled and lowest empty levels at Γ, so tail and defect states count. The formation energy is from the elements' crystals and O₂ and N₂ molecules, with no correction. The quench is many orders of magnitude faster than any real melt's, and the glass has no hydrogen or pores, so a deposited film may be denser or lighter. This composition may crystallise, unmix or lose nitrogen when it is really melted.", "check_against_measurements": "None of these values has been checked against measurements.", "atoms_in_the_cell": {"La": 12, "N": 11, "O": 38, "Sc": 3, "Si": 16}, "shows_crystalline_order": false, "formation_energy_ev_per_atom": -2.881, "r2scan_gap_ev": 3.337, "hse06_gap_ev": 4.386, "relaxation": {"converged": true, "steps": 12, "energy_change_ev": -0.163, "largest_force_left_ev_per_angstrom": 0.063}, "structure_from_the_learned_potential": {"cubic_cell_side_angstrom": 10.408, "positions_angstrom": {"La": [[1.212, 2.972, 4.542], [4.205, 5.431, 5.098], [7.033, 8.623, 6.368], [7.271, 7.654, 2.033], [0.408, 9.097, 7.335], [8.601, 5.114, 8.815], [5.179, 3.018, 10.373], [1.115, 6.652, 2.598], [1.599, 1.477, 9.994], [8.292, 1.214, 2.039], [6.726, 2.515, 6.053], [1.989, 5.112, 8.91]], "N": [[9.563, 0.725, 8.657], [5.683, 7.853, 8.448], [9.282, 9.451, 5.372], [0.37, 7.131, 5.138], [4.998, 10.346, 9.62], [2.555, 9.17, 5.789], [6.887, 4.442, 4.507], [7.656, 9.454, 10.002], [6.836, 5.855, 6.833], [4.127, 9.537, 3.371], [0.023, 8.634, 9.916]], "O": [[2.119, 0.55, 7.709], [8.094, 7.003, 4.738], [4.126, 5.97, 7.533], [8.685, 8.012, 7.969], [10.263, 2.308, 1.116], [4.733, 7.812, 5.535], [5.543, 1.107, 4.531], [6.933, 0.448, 7.825], [5.945, 3.001, 2.367], [7.461, 1.777, 10.196], [1.958, 6.793, 0.446], [6.102, 0.242, 2.084], [5.403, 8.276, 0.754], [8.395, 3.771, 2.159], [3.568, 1.521, 1.473], [0.478, 4.394, 2.73], [3.019, 7.09, 3.843], [4.555, 10.342, 6.92], [8.42, 2.987, 7.592], [0.011, 0.995, 3.629], [2.344, 9.484, 0.434], [6.065, 5.071, 9.27], [9.571, 8.074, 2.896], [2.969, 3.378, 9.882], [6.405, 5.603, 2.135], [10.123, 4.804, 0.225], [9.298, 4.923, 5.766], [10.161, 1.538, 6.17], [3.356, 3.784, 3.798], [2.266, 7.93, 8.605], [1.651, 4.87, 5.941], [0.552, 3.073, 8.306], [5.135, 2.281, 8.013], [6.811, 9.123, 4.017], [8.109, 1.424, 4.521], [8.273, 6.926, 10.379], [0.158, 6.071, 7.718], [2.933, 1.525, 5.261]], "Sc": [[4.197, 2.084, 3.275], [3.831, 8.191, 7.421], [4.137, 9.966, 1.233]], "Si": [[7.764, 5.532, 5.465], [1.612, 8.219, 10.117], [6.903, 4.248, 2.815], [3.529, 8.494, 4.543], [9.486, 0.646, 4.898], [9.952, 3.853, 1.499], [8.857, 8.233, 9.594], [2.972, 0.324, 6.335], [5.68, 10.173, 3.604], [5.703, 6.133, 8.094], [9.494, 7.993, 4.526], [9.8, 2.112, 7.722], [0.302, 5.789, 6.114], [5.288, 0.699, 8.186], [5.959, 8.915, 9.774], [7.981, 0.588, 9.21]]}}, "structure_relaxed_by_dft": {"cubic_cell_side_angstrom": 10.408, "positions_angstrom": {"La": [[1.262, 2.895, 4.457], [4.153, 5.43, 5.101], [7.003, 8.618, 6.394], [7.199, 7.584, 2.053], [0.409, 9.007, 7.326], [8.638, 5.182, 8.733], [5.199, 3.047, 10.392], [1.076, 6.691, 2.643], [1.589, 1.447, 9.963], [8.242, 1.281, 2.038], [6.694, 2.549, 6.062], [1.971, 5.163, 9.072]], "N": [[9.548, 0.734, 8.613], [5.689, 7.828, 8.458], [9.252, 9.483, 5.393], [0.331, 7.179, 5.12], [4.977, 10.334, 9.627], [2.551, 9.14, 5.818], [6.897, 4.485, 4.468], [7.65, 9.46, 9.983], [6.778, 5.834, 6.811], [4.113, 9.546, 3.388], [0.034, 8.646, 9.861]], "O": [[2.107, 0.532, 7.719], [8.075, 7.027, 4.746], [4.092, 5.958, 7.58], [8.676, 7.918, 7.995], [10.28, 2.324, 1.096], [4.733, 7.8, 5.548], [5.572, 1.046, 4.583], [6.915, 0.451, 7.804], [6.078, 2.896, 2.395], [7.418, 1.774, 10.167], [1.945, 6.855, 0.512], [6.11, 0.209, 2.124], [5.396, 8.273, 0.753], [8.428, 3.832, 2.098], [3.642, 1.533, 1.467], [0.499, 4.417, 2.69], [3.013, 7.09, 3.866], [4.539, 10.319, 6.939], [8.412, 3.0, 7.558], [10.371, 0.995, 3.617], [2.321, 9.531, 0.508], [6.088, 5.049, 9.254], [9.524, 8.093, 2.886], [2.978, 3.37, 9.895], [6.321, 5.504, 2.034], [10.179, 4.82, 0.165], [9.27, 4.99, 5.83], [10.214, 1.588, 6.143], [3.478, 3.707, 3.806], [2.315, 7.989, 8.678], [1.625, 4.877, 5.723], [0.537, 3.097, 8.304], [5.102, 2.279, 8.03], [6.791, 9.061, 4.047], [8.098, 1.465, 4.583], [8.302, 6.932, 0.017], [0.303, 6.086, 7.668], [2.953, 1.482, 5.261]], "Sc": [[4.295, 2.014, 3.274], [3.827, 8.17, 7.457], [4.145, 9.967, 1.251]], "Si": [[7.745, 5.557, 5.458], [1.617, 8.271, 10.161], [6.926, 4.237, 2.79], [3.53, 8.493, 4.569], [9.474, 0.678, 4.922], [9.994, 3.876, 1.449], [8.852, 8.237, 9.616], [2.954, 0.299, 6.352], [5.69, 10.127, 3.628], [5.682, 6.113, 8.104], [9.453, 8.045, 4.514], [9.798, 2.13, 7.694], [0.322, 5.809, 6.059], [5.273, 0.696, 8.194], [5.947, 8.91, 9.773], [7.976, 0.591, 9.186]]}}, "run_times": ["a learned potential's quench at 7 K/ps in LAMMPS, 4 melts to a run, 4 runs (397 to 402 atoms): 4,119 to 4,234 s each on 4 vCPUs (AMD EPYC).", "a learned potential's quench of 6 small cells in LAMMPS (83 atoms): 225 s on 4 vCPUs (AMD EPYC).", "r²SCAN relaxation, 6 runs (78 to 83 atoms): 45 to 243 s each on 16 vCPUs (AMD EPYC, Intel Xeon).", "r²SCAN single point, 6 runs (78 to 83 atoms): 8 to 29 s each on 16 vCPUs (AMD EPYC, Intel Xeon).", "HSE06 single point, 6 runs (78 to 83 atoms): 25 to 48 s each on 16 vCPUs (Intel Xeon)."]}